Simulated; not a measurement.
{"property": "how strain changes a point defect's energies", "host": "α-quartz", "formula": "SiO2", "defect": "Br on a site of O", "symbol": "Br_O", "method": "Plane-wave PAW DFT, in a supercell of 144 sites with one k-point away from Γ, Gaussian smearing of 0.01 eV and no symmetry, at 0 K and without vibrations, dispersion or spin–orbit coupling. Each charge starts from its own lowest site, structure and spin, which a search of many sites, rebonded shapes and random moves had found in r²SCAN and HSE06, without strain. HSE06 relaxed the atoms to 0.005 eV/Å without strain, and to 0.01 at each strain of the series. DD-r²SCAN and r²SCAN each moved the atoms again, without strain. Each method has its own lattice and elastic constants, and its cutoff's middle is 510 eV in HSE06, 570 eV in DD-r²SCAN and 570 eV in r²SCAN. DD-r²SCAN is a dielectric-dependent global hybrid on r²SCAN, whose 41.7% of exact exchange is the inverse of r²SCAN's optical permittivity. G₀W₀ gives only the slope of the host's gap, on r²SCAN's orbitals and lattice and among 4×4×2 k-points, and warned that its gap or screening isn't converged. Each relaxed cell was searched for lower electronic states. A strained one starts from the unstrained structure and magnetic order, so another form may come lower under strain. Dipoles come from the stress less the perfect supercell's, averaged over the defect's own symmetry. Charged formation energies have Kumagai and Oba's correction, with r²SCAN's static permittivity and its slope in the strain. Their dipoles take the band edge's own slope, in place of the program's estimated offset.", "known_error": "Against measurements, and as a share of their mean size, HSE06 missed the volumes of 12 dopants in Si, Ge, GaAs and diamond by 20% on average, the pressure shifts of 16 levels in Si, Ge, GaAs and InP by 19%, and the traceless dipoles of 6 defects in Si and diamond by 26%, with every clear sign right. Most of those levels' shifts are largely the band's own. No other host was checked, and so no oxide or nitride.", "definitions": "Strain and stress are positive in tension. The conventional cell's a lies along x and its b in the plane of x and y, and tensors are listed as xx, yy, zz, yz, xz and xy. The elastic dipole is minus the formation energy's slope in the strain, with the atoms' chemical potentials fixed. The relaxation volume is that energy's slope in the pressure, where 1 Å³ is 6.24 meV/GPa. It's the crystal's change of volume at a fixed number of sites. An atom's listed neighbours are only its nearest, and may leave out bonds that are over about a tenth longer. A charged defect's values depend on where its electrons go, and have the Fermi level tied to the valence band's top unless they name the conduction band. Where a strain splits either edge, dipoles and slopes take its mean, while the series takes the highest valence state and the lowest conduction one. Under biaxial strain the crystal is a film on the named plane with a free face, and under uniaxial stress a bar along the named direction with free sides, both by linear elasticity. Slopes are for the printed orientation under each equivalent plane or direction. The series takes at each sign the one that lowers the energy most, as if the defect could turn. The values hold only for the printed form and its copies under the host's symmetry. Any form on an unlike site or along an unlike bond wasn't strained, though it can lie close in energy and have slopes of the other sign.", "notes": ["In this host relaxation volumes, and the slopes that follow from them, can depend on the supercell's size. In r²SCAN a larger supercell changed 5 of 14 tested states' relaxation volumes in this host by 12 to 26%.", "A charged state's volume from the pressure series' energies is rough in this host. A level that involves a strongly relaxed state can depend on the cell. ", "By the search it can also take the charge -1, 0 and +2, at which it wasn't strained."], "host_crystal": {"space_group": "P3_221", "a_b_c_Å": {"HSE06": [4.982, 4.982, 5.467], "DD-r²SCAN": [4.904, 4.904, 5.392], "r²SCAN": [4.919, 4.919, 5.416]}, "volume_per_atom_Å3": {"HSE06": 13.06, "DD-r²SCAN": 12.48, "r²SCAN": 12.61}, "bulk_modulus_GPa": {"HSE06": 32, "DD-r²SCAN": 36, "r²SCAN": 38}, "elastic_constants_in_HSE06_GPa": {"C11": 87, "C12": -3, "C13": 7, "C14": 20, "C24": -20, "C33": 94, "C44": 55, "C56": 20, "C66": 45}, "band_gap_eV": {"HSE06": 7.7, "DD-r²SCAN": 10.63, "r²SCAN": 6.61}, "gap_under_pressure_meV_per_GPa": {"HSE06": 105.0, "DD-r²SCAN": 129.0, "r²SCAN": 93.1, "G₀W₀": 77.2}, "dipole_to_add_per_unit_charge_for_the_conduction_band_in_HSE06_eV": [3.5, 3.5, 3.0, 0.0, 0.0, 0.0]}, "states": [{"charge": 1, "net_spin_μB": 0, "structure_in_HSE06": {"point_group_within_0.1_Å": "1", "in_words": "One Br has 2 Si at 2.28 to 2.31 Å, and lies 0.62 Å from a site of O, which in the perfect crystal has 2 neighbours at a mean 1.61 Å. The host's other largest moves are O by 0.49 Å, Si by 0.45 Å, O by 0.43 Å and Si by 0.41 Å.", "nearest_atoms_Å": ["Br 0.00 0.00 0.00", "Si -1.89 -1.00 -0.79", "Si 1.30 -1.26 1.43", "O -2.43 0.32 -1.46", "O 1.41 -0.16 2.56"]}, "Bader_charges_and_volumes_in_HSE06": "Br -0.70 e and 30.0 Å³; the perfect host's O -1.68 e and 18.2 Å³; the perfect host's Si +3.35 e and 2.7 Å³", "elastic_dipole_eV": {"HSE06": [7.5, 1.0, 4.7, 1.2, 3.1, 0.9], "DD-r²SCAN": [8.0, 1.5, 5.5, 1.0, 3.2, 1.1], "r²SCAN": [8.1, 2.0, 6.0, 0.6, 3.1, 1.0]}, "relaxation_volume_Å3": {"HSE06": 22.0, "DD-r²SCAN": 22.1, "r²SCAN": 22.3}, "relaxation_volume_with_the_Fermi_level_at_the_conduction_band_Å3": {"HSE06": 38.9, "DD-r²SCAN": 42.8, "r²SCAN": 37.2}, "slopes_of_the_formation_energy": {"meV_per_%_of_biaxial_strain": {"(0 0 1)": {"HSE06": -79, "DD-r²SCAN": -87, "r²SCAN": -87}}, "meV_per_%_of_strain_under_uniaxial_stress": {"[1 0 0]": {"HSE06": -67, "DD-r²SCAN": -70, "r²SCAN": -70}, "[1 1 0]": {"HSE06": -21, "DD-r²SCAN": -20, "r²SCAN": -20}, "[0 1 0]": {"HSE06": -25, "DD-r²SCAN": -21, "r²SCAN": -18}}}}], "agreement_of_the_methods": "Each of the defect's volumes and slopes has 3 methods. Of the 6 that aren't close to zero, they agree on every sign, and their range is a median 9% of the largest size.", "series_in_HSE06": {"hydrostatic_pressure": {"volume_change_%": [-1.5, 0.0, 1.5], "pressure_GPa": [0.52, 0.0, -0.45], "band_gap_eV": [7.754, 7.702, 7.649], "charge_+1": {"change_in_formation_energy_meV": [69, 0, -61], "the_same_at_the_conduction_band_meV": [121, 0, -114], "mean_distance_from_Br_to_its_2_nearest_Si_Å": [2.289, 2.294, 2.299]}}, "biaxial_strain_on_(0 0 1)": {"strain_%": [-2.0, -1.0, 0.0, 1.0, 2.0], "stress_GPa": [-1.82, -0.88, 0.0, 0.78, 1.53], "volume_change_per_unit_strain": 1.85, "band_gap_eV": [7.834, 7.768, 7.702, 7.633, 7.55], "rise_of_the_valence_top_beyond_its_mean_slope_meV": [-1, -1, 0, 4, 21], "charge_+1": {"change_in_formation_energy_meV": [168, 82, 0, -74, -130], "the_same_at_the_conduction_band_meV": [300, 147, 0, -143, -283], "mean_distance_from_Br_to_its_2_nearest_Si_Å": [2.28, 2.287, 2.294, 2.301, 2.307]}}, "uniaxial_stress_along_[1 0 0]_unless_another_is_named": {"strain_%": [-1.0, 0.0, 1.0], "stress_GPa": [-0.8, 0.0, 0.8], "volume_change_per_unit_strain": 0.89, "band_gap_eV": [7.733, 7.702, 7.657], "rise_of_the_valence_top_beyond_its_mean_slope_meV": [0, 0, 13], "charge_+1": {"direction": ["[1 1 0]", null, "[1 0 0]"], "change_in_formation_energy_meV": [22, 0, -54], "the_same_at_the_conduction_band_meV": [53, 0, -99], "mean_distance_from_Br_to_its_2_nearest_Si_Å": [2.291, 2.294, 2.299]}}}, "run_times": ["HSE06 relaxation and search for lower states of the perfect supercell, in the DFT code (144 atoms): 24 s on one H200.", "HSE06 relaxation and search for lower states, in the DFT code (144 atoms): 1,497 s on 8 vCPUs (AMD EPYC 9755).", "HSE06 relaxations and searches for lower states under strain of the perfect supercell, in the DFT code, 2 runs (144 atoms): 36 to 37 s each on one H100.", "HSE06 relaxations and searches for lower states under strain of the perfect supercell, in the DFT code, 2 runs (144 atoms): 39 to 68 s each on one H200.", "HSE06 relaxations and searches for lower states under strain, in the DFT code (144 atoms): 7,407 s on 8 vCPUs (Intel Xeon).", "DD-r²SCAN relaxation and search for lower states of the perfect supercell, in the DFT code (144 atoms): 47 s on one H200.", "DD-r²SCAN relaxation and search for lower states, in the DFT code (144 atoms): 38 s on one H100.", "r²SCAN relaxation and search for lower states of the perfect supercell, in the DFT code (144 atoms): 97 s on 8 vCPUs (AMD EPYC).", "r²SCAN relaxation and search for lower states, in the DFT code (144 atoms): 271 s on 8 vCPUs (Intel Xeon)."]}